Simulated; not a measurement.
{"material": "Pmn2₁ Cu₃AsS₄(110) on Pmn2₁ AgCu₂PS₄(110)", "family": "junctions of semiconductors and insulators", "design": {"substrate": "AgCu2PS4", "film": "Cu3AsS4", "fit": 1}, "method": "One abrupt interface between two stoichiometric slabs in vacuum, at 0 K, with the film strained to the substrate. Indices are on the axes of each space group's standard setting. Each crystal was relaxed beforehand in r²SCAN+rVV10 in VASP. The learned potential PET-MAD ranked its faces and endings, and with D3 chose the arrangement, and but for magnetic metals and some other magnets set the film's thinning and inner displacements and each slab's far face, which DFT holds as they are. r²SCAN+rVV10 in our DFT code (PAW, 480 eV, dipole correction) relaxed up to 6 Å on each side of the interface, and the same atoms of each slab alone, for up to three pairs of endings. The values are those of the pair with the highest work of separation less the cost of its two cuts, which is the potential's less what the bare slabs gain in DFT. Band edges are those of the unstrained bulk crystals in HSE06, plus any spin–orbit shift from r²SCAN in VASP, lined up by the atoms' potentials in each slab's middle, and followed to the interface along any field there.", "check_against_measurements": {"summary": "The valence offsets were compared with published measurements on 103 pairs, whatever face was measured, and the conduction offsets on 40, many of them derived from measured gaps. They were 0.91 and 0.93 eV off (root mean square). Half of the valence offsets were within 0.38 eV, but 19 missed by over 1 eV, and the worst by 3.9 eV. Sorted afterwards, those with a face that is said to be made neutral by a partly filled plane, or with a warning of a field, did no better than predicting no change, and those with a gap of over 6 eV were about 1.2 eV off. The work and the dipole are unchecked. About a fifth of the library was added after this comparison: most of its magnets, ordered alloys and semimetals, every crystal of over 24 atoms, and those with Pr, Nd or a noble gas.", "properties": {"valence offset": {"bar": "missed, with a mean error in a change of 0.92 eV, against a bar of 0.35 and 1.76 for predicting no change", "least_change_taken_as_resolved": "0.95 eV"}, "conduction offset": {"bar": "missed, with a mean error in a change of 0.70 eV, against a bar of 0.35 and 1.42 for predicting no change", "least_change_taken_as_resolved": "0.95 eV"}}}, "warnings": ["Nothing tests how far the two crystals would react in time, or whether this interface could be grown. Other faces, endings or oxygen contents can give very different values."], "substrate": {"formula": "AgCu2PS4", "space_group": "Pmn2_1", "lattice_lengths_A": [7.581, 6.244, 6.148], "face": "(110)", "cells_in_the_ending": 1, "outer_planes_before_relaxing": "AgS, CuS at 0.4 Å, CuS at 1.2 Å, PS at 1.7 Å", "on_the_relaxed_bare_face": "each element's outermost atom lies at a depth of 0.0 Å for S, 0.5 Å for Ag, 1.0 Å for Cu and 1.6 Å for P", "hse06_gap_eV": 2.49, "r2scan_rvv10_gap_without_spin_orbit_coupling_eV": 1.58, "spin_orbit_coupling_included": true, "bare_ionisation_energy_eV": 5.73, "bare_electron_affinity_eV": 3.24}, "film": {"formula": "Cu3AsS4", "space_group": "Pmn2_1", "lattice_lengths_A": [7.335, 6.383, 6.107], "face": "(110)", "cells_in_the_ending": 1, "outer_planes_before_relaxing": "CuS, CuS at 0.4 Å, CuS at 1.2 Å, AsS at 1.6 Å", "on_the_relaxed_bare_face": "each element's outermost atom lies at a depth of 0.0 Å for S, 0.7 Å for Cu and 1.6 Å for As", "note": "The lattice lengths are the unstrained crystal's, and the bare levels the strained film's.", "hse06_gap_eV": 0.97, "r2scan_rvv10_gap_without_spin_orbit_coupling_eV": 0.2, "spin_orbit_coupling_included": true, "bare_ionisation_energy_eV": 5.5, "bare_electron_affinity_eV": 4.53}, "fit": "1 cell of Cu₃AsS₄(110) on 1 of AgCu₂PS₄(110), with [001] along [001], in 60.4 Å² and 144 atoms; the film is strained by +1.0% and +0.7% in the plane and −0.8% along its normal", "values": {"valence_offset_eV": 0.33, "conduction_offset_eV": -1.2, "work_of_separation_J_per_m2": 0.79, "shortest_distance_across_A": 2.26, "interface_dipole_eV": 0.1, "alignment": "straddling (type I), with the lower conduction edge in Cu₃AsS₄ and the higher valence edge in Cu₃AsS₄"}, "standard_errors": {}, "definitions": {"valence_offset_eV": "The film's valence edge less the substrate's.", "conduction_offset_eV": "The film's conduction edge less the substrate's.", "work_of_separation_J_per_m2": "The energy to part the interface into two relaxed slabs, with the film still strained.", "shortest_distance_across_A": "The shortest distance between an atom of the substrate and one of the film.", "interface_dipole_eV": "How far joining raises the film's levels against the substrate's, from where a common vacuum level puts them."}, "search": ["the learned potential PET-MAD, with D3's dispersion, relaxed 32 placings, and has a work of separation of 0.85 J/m² for this one", "AgCu₂PS₄ ends, before relaxing and in one cell of its face, in AgS, CuS at 0.4 Å, CuS at 1.2 Å, PS at 1.7 Å", "Cu₃AsS₄ ends, before relaxing and in one cell of its face, in CuS, CuS at 0.4 Å, CuS at 1.2 Å, AsS at 1.6 Å"], "other_endings": [], "bonding": "shortest distance across 2.26 Å (S–Cu, the film's atom first); contacts within 1.17 times their covalent radii and 0.7 Å of both atoms' shortest: S–Cu 3.3 per nm² at 2.26–2.28 Å, Cu–S 5.0 per nm² at 2.30–2.34 Å, S–Ag 1.7 per nm² at 2.54 Å", "structure": {"cell_A": [[6.148, 0.0, 0.0], [0.0, 9.822, 0.0], [0.0, 0.0, 56.0]], "symbols": "Ag S Cu S Cu S P S S P S Cu S Cu S Ag Ag S Cu S Cu S P S S P S Cu S Cu S Ag Ag S Cu S Cu S P S S P S Cu S Cu S Ag Ag S Cu S Cu S P S S P S Cu S Cu S Ag Cu S S Cu Cu S As S S As S Cu Cu S S Cu Cu S S Cu Cu S As S S As S Cu Cu S S Cu Cu S S Cu Cu S As S S As S Cu Cu S S Cu Cu S S Cu Cu S As S S As S Cu Cu S S Cu Cu S S Cu Cu S As S S As S Cu Cu S S Cu", "substrate_atoms": 64, "positions_from_the_learned_potential_A": [[0.35, 7.02, 7.42], [2.65, 6.42, 6.86], [3.12, 8.34, 7.88], [5.19, 9.1, 7.38], [0.28, 3.31, 8.82], [2.35, 3.35, 8.06], [3.1, 5.21, 8.46], [5.19, 5.13, 8.52], [1.94, 0.06, 8.9], [6.03, 9.67, 9.16], [5.21, 1.68, 9.62], [2.92, 1.93, 9.74], [2.34, 5.95, 10.27], [0.05, 6.17, 10.29], [5.6, 8.35, 10.71], [3.07, 8.39, 10.73], [0.03, 2.7, 11.75], [2.51, 2.64, 11.82], [3.1, 4.79, 12.11], [5.36, 5.07, 12.15], [0.03, 9.17, 12.75], [2.29, 9.27, 13.01], [3.05, 1.34, 13.35], [5.11, 1.21, 13.51], [2.03, 5.89, 13.78], [6.12, 5.76, 13.94], [5.36, 7.65, 14.28], [3.1, 7.75, 14.54], [2.29, 2.03, 15.14], [0.03, 2.31, 15.18], [5.58, 4.49, 15.49], [3.09, 4.42, 15.57], [0.01, 8.53, 16.54], [2.51, 8.46, 16.62], [3.1, 0.82, 16.93], [5.36, 1.1, 16.97], [0.03, 5.2, 17.57], [2.29, 5.3, 17.83], [3.05, 7.19, 18.17], [5.11, 7.06, 18.33], [2.03, 1.92, 18.6], [6.12, 1.79, 18.76], [5.36, 3.68, 19.1], [3.1, 3.78, 19.36], [2.29, 7.89, 19.96], [0.03, 8.16, 19.99], [5.61, 0.51, 20.32], [3.12, 0.44, 20.35], [0.01, 4.7, 21.33], [2.5, 4.54, 21.4], [3.08, 6.69, 21.78], [5.32, 7.06, 21.83], [6.13, 1.21, 22.43], [2.26, 1.36, 22.58], [3.04, 3.25, 22.94], [5.11, 3.14, 23.03], [2.04, 7.84, 23.42], [6.13, 7.68, 23.64], [5.37, 9.6, 24.05], [3.1, 9.72, 24.14], [2.28, 3.93, 24.73], [6.15, 4.14, 24.77], [5.62, 6.34, 25.13], [3.13, 6.29, 25.1], [3.29, 4.59, 48.5], [5.38, 4.94, 49.14], [2.27, 2.63, 48.71], [0.19, 3.17, 48.19], [3.33, 8.25, 47.34], [5.4, 8.33, 48.02], [6.13, 6.29, 47.57], [2.25, 6.36, 47.67], [5.28, 1.9, 46.75], [3.03, 2.01, 46.74], [2.19, 9.79, 46.3], [6.07, 9.65, 46.32], [3.09, 5.55, 45.68], [5.38, 5.56, 45.56], [2.28, 3.45, 45.19], [6.14, 3.42, 45.23], [3.06, 9.03, 44.31], [5.33, 9.02, 44.29], [2.3, 6.91, 43.99], [0.03, 6.94, 43.94], [3.1, 2.71, 43.2], [5.36, 2.71, 43.15], [6.13, 0.62, 42.77], [2.22, 0.66, 42.75], [5.3, 6.18, 42.0], [3.05, 6.21, 41.99], [2.29, 4.12, 41.61], [0.02, 4.12, 41.55], [3.1, 9.72, 40.8], [5.37, 9.75, 40.76], [2.27, 7.63, 40.44], [6.14, 7.62, 40.43], [3.06, 3.46, 39.54], [5.34, 3.44, 39.54], [2.3, 1.32, 39.21], [0.03, 1.35, 39.17], [3.1, 6.94, 38.43], [5.36, 6.94, 38.37], [6.13, 4.86, 37.99], [2.22, 4.89, 37.97], [5.3, 0.59, 37.22], [3.05, 0.62, 37.21], [2.29, 8.36, 36.83], [0.02, 8.35, 36.78], [3.1, 4.13, 36.02], [5.37, 4.16, 35.98], [2.27, 2.04, 35.66], [6.14, 2.03, 35.65], [3.06, 7.69, 34.77], [5.34, 7.67, 34.76], [2.3, 5.55, 34.44], [0.03, 5.58, 34.39], [3.1, 1.35, 33.65], [5.36, 1.35, 33.59], [6.13, 9.09, 33.21], [2.22, 9.12, 33.19], [5.3, 4.82, 32.44], [3.05, 4.86, 32.43], [2.29, 2.77, 32.05], [0.02, 2.77, 32.0], [3.09, 8.34, 31.26], [5.36, 8.38, 31.21], [2.26, 6.25, 30.88], [6.12, 6.24, 30.85], [3.07, 2.11, 30.0], [5.35, 2.09, 29.99], [2.29, 9.8, 29.69], [0.02, 9.81, 29.64], [3.1, 5.54, 28.89], [5.36, 5.55, 28.79], [0.0, 3.46, 28.42], [2.26, 3.51, 28.38], [5.31, 9.04, 27.69], [3.06, 9.08, 27.72], [2.28, 7.02, 27.39], [0.02, 7.01, 27.27], [3.12, 2.67, 26.46], [5.38, 2.76, 26.42], [2.26, 0.59, 26.12], [6.14, 0.61, 26.09]], "relaxed_positions_A": [[0.35, 7.02, 7.42], [2.65, 6.42, 6.86], [3.12, 8.34, 7.88], [5.19, 9.1, 7.38], [0.28, 3.31, 8.82], [2.35, 3.35, 8.06], [3.1, 5.21, 8.46], [5.19, 5.13, 8.52], [1.94, 0.06, 8.9], [6.03, 9.67, 9.16], [5.21, 1.68, 9.62], [2.92, 1.93, 9.74], [2.34, 5.95, 10.27], [0.05, 6.17, 10.29], [5.6, 8.35, 10.71], [3.07, 8.39, 10.73], [0.03, 2.7, 11.75], [2.51, 2.64, 11.82], [3.1, 4.79, 12.11], [5.36, 5.07, 12.15], [0.03, 9.17, 12.75], [2.29, 9.27, 13.01], [3.05, 1.34, 13.35], [5.11, 1.21, 13.51], [2.03, 5.89, 13.78], [6.12, 5.76, 13.94], [5.36, 7.65, 14.28], [3.1, 7.75, 14.54], [2.29, 2.03, 15.14], [0.03, 2.31, 15.18], [5.58, 4.49, 15.49], [3.09, 4.42, 15.57], [0.01, 8.53, 16.54], [2.51, 8.46, 16.62], [3.1, 0.82, 16.93], [5.36, 1.1, 16.97], [0.03, 5.2, 17.57], [2.29, 5.3, 17.83], [3.05, 7.19, 18.17], [5.11, 7.06, 18.33], [2.03, 1.92, 18.6], [6.12, 1.79, 18.76], [5.36, 3.68, 19.1], [3.1, 3.78, 19.36], [2.29, 7.89, 19.96], [0.04, 8.15, 20.0], [5.6, 0.51, 20.32], [3.12, 0.44, 20.35], [0.01, 4.69, 21.33], [2.5, 4.54, 21.41], [3.09, 6.7, 21.77], [5.33, 7.04, 21.82], [6.15, 1.21, 22.43], [2.27, 1.35, 22.59], [3.04, 3.24, 22.94], [5.11, 3.13, 23.04], [2.03, 7.82, 23.42], [6.13, 7.68, 23.63], [5.38, 9.6, 24.05], [3.11, 9.7, 24.15], [2.28, 3.93, 24.74], [6.15, 4.14, 24.78], [5.61, 6.33, 25.13], [3.12, 6.29, 25.12], [3.29, 4.58, 48.52], [5.38, 4.93, 49.16], [2.27, 2.62, 48.73], [0.19, 3.17, 48.21], [3.33, 8.24, 47.36], [5.4, 8.32, 48.04], [6.13, 6.29, 47.59], [2.25, 6.35, 47.69], [5.28, 1.9, 46.77], [3.04, 2.01, 46.75], [2.19, 9.78, 46.32], [6.08, 9.64, 46.34], [3.09, 5.55, 45.7], [5.38, 5.55, 45.58], [2.28, 3.45, 45.21], [6.14, 3.41, 45.25], [3.06, 9.03, 44.33], [5.33, 9.01, 44.31], [2.3, 6.9, 44.01], [0.03, 6.93, 43.96], [3.1, 2.7, 43.22], [5.36, 2.7, 43.17], [6.13, 0.62, 42.79], [2.22, 0.65, 42.77], [5.3, 6.17, 42.02], [3.05, 6.21, 42.01], [2.29, 4.12, 41.63], [0.02, 4.12, 41.57], [3.1, 9.71, 40.82], [5.37, 9.75, 40.78], [2.27, 7.62, 40.46], [6.14, 7.61, 40.45], [3.06, 3.45, 39.56], [5.34, 3.43, 39.56], [2.3, 1.31, 39.23], [0.03, 1.34, 39.19], [3.1, 6.93, 38.45], [5.36, 6.94, 38.39], [6.13, 4.85, 38.01], [2.22, 4.88, 37.99], [5.3, 0.58, 37.24], [3.05, 0.62, 37.23], [2.29, 8.35, 36.85], [0.02, 8.35, 36.8], [3.1, 4.12, 36.04], [5.37, 4.16, 36.0], [2.27, 2.03, 35.68], [6.14, 2.02, 35.67], [3.06, 7.68, 34.79], [5.34, 7.67, 34.78], [2.3, 5.54, 34.46], [0.03, 5.57, 34.41], [3.1, 1.34, 33.67], [5.36, 1.35, 33.61], [6.13, 9.08, 33.23], [2.22, 9.12, 33.21], [5.3, 4.81, 32.46], [3.05, 4.85, 32.45], [2.29, 2.76, 32.07], [0.02, 2.76, 32.02], [3.1, 8.33, 31.28], [5.37, 8.38, 31.22], [2.27, 6.24, 30.89], [6.14, 6.23, 30.87], [3.07, 2.11, 30.01], [5.35, 2.08, 30.0], [2.29, 9.79, 29.71], [0.03, 9.81, 29.64], [3.12, 5.52, 28.9], [5.37, 5.55, 28.81], [-0.01, 3.46, 28.43], [2.24, 3.5, 28.39], [5.3, 9.04, 27.7], [3.05, 9.07, 27.73], [2.27, 7.01, 27.4], [0.02, 7.01, 27.26], [3.13, 2.67, 26.48], [5.38, 2.76, 26.42], [2.27, 0.58, 26.12], [6.14, 0.6, 26.1]], "largest_force_eV_per_A": 0.015}, "run_times": ["structure search with the learned potential PET-MAD and D3 (144 atoms): 444 s on 16 vCPUs (AMD EPYC).", "r²SCAN+rVV10 potentials and edges of a bulk crystal in our DFT code, 2 runs (16 atoms): 9 s each on 16 vCPUs (AMD EPYC).", "HSE06 band edges of a bulk crystal in our DFT code, 2 runs (16 atoms): 15 to 26 s each on 16 vCPUs (AMD EPYC, Intel Xeon).", "r²SCAN+rVV10 relaxation of a slab in our DFT code, 3 runs (64 to 144 atoms): 59 to 262 s each on 16 vCPUs (AMD EPYC).", "r²SCAN+rVV10 single point of a slab in our DFT code, 3 runs (64 to 144 atoms): 24 to 123 s each on 16 vCPUs (AMD EPYC)."]}